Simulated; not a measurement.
{"property": "local vibrational modes of a defect", "host": "4H-SiC", "formula": "SiC", "defect": "Cl on a site of C paired with Ga on a site of Si", "symbol": "Cl_C–Ga_Si", "charge": "+1", "space_group_of_the_host": "P6_3mc", "series": ["Local modes of Cl on a site of C paired with another defect, in 4H-SiC", "Local modes of Cl_C–Ga_Si in 4H-SiC, by charge", "Local modes of Cl_C–Ga_Si(+1) across hosts"], "method": "Every value is calculated by DFT, and not measured, in the plane-wave PAW program VASP 6.6.1, and is in the meta-GGA r²SCAN unless it's under another method's name. The cell has 96 sites, on the lattice of r²SCAN in our DFT code, with one mean-value k-point, a cutoff of 500 eV and the PAW files C_GW_new, Cl_GW, Ga_d_GW and Si. Its charge has a uniform background, and its forces no correction for that. Each run began with a rough one in PBEsol, from neutral atoms, whose mismatch in charge can set off a BRMIX warning there. The form and spin that it starts from were the lowest at this charge in HSE06, in a search of many sites, shapes and spins in our DFT code, on an earlier build, in which this charge is stable for some Fermi levels. That leaves out states whose carrier spreads into the host's bands. Such a search misses a lower form in about 4% of cases. r²SCAN relaxed that start, and moved the light atom (Cl#1) by ±0.02 Å along three axes. The other force constants began as the perfect supercell's in r²SCAN, with guessed springs for new bonds. Those that a local mode needs were then calculated, by further moves along it, until at least 95% of it lay along calculated moves. That analysis is by our own code. To compare methods, the screened hybrid HSE06 and the GGAs PBEsol and RPBE were each set to relax the defect in that cell, and to move one light atom there along its stiffest axis. All keep that one lattice. Each method's own would change its values. There is no dispersion term, spin–orbit coupling, temperature or zero-point expansion of the lattice.", "lab_check": "For modes of heavier atoms, r²SCAN passed a check against 45 measured lines in semiconductors, with none in an oxide. It found no mode for one. Its harmonic values of the rest were 2.0% off on average and 9% at worst, and its changes between defects in one host were 8% off, with the right sign in 269 of the 270 that were over 3%. HSE06 was about 2% off, and PBEsol and RPBE 3 to 4% too low. Over both H and heavier atoms, 45 isotope shifts were 4.6% off. Most of the measured lines were read in abstracts, reviews and tables, and no mode in a gap of the host's bands was among them.", "known_error": "In 95 defects in oxides, nitrides and other crystals with wide gaps, a cell of about twice this size changed local modes by 0.5% on average and 2.6% at most, but for one that relaxed otherwise. A 2×2×2 k-mesh changed those of about 120 defects by 0.2% on average and 3% at most. Harder PAW files at 950 eV changed 115 defects' modes by 0.5% on average and 7% at most. Moving every atom changed three defects' by at most 0.2%. A mode near a band's edge can count as local in one cell and not in another, and one can be missed if it's weakly localised, above all in a gap, or if it lies mostly on a displaced neighbour. Under 1,000 cm⁻¹ HSE06's values, which come from its forces, are now and then rough. ", "definitions": "A local mode here lies outside the perfect crystal's phonon bands (over 1% above their top, or in a gap and 2.5% clear of them), and has at least 30% of its kinetic energy on the light atoms and their neighbours. The defect's other atoms may have modes of their own, which are given apart, and only where they were calculated and lie over 2% above the bands. The point group is that of the atoms within about 3 Å of the defect, to 0.05 Å. Modes that it makes degenerate are given as one, at their mean, since the cell's shape and its k-points can split them, and can lower the point group too. Wavenumbers are harmonic unless they're called anharmonic, and are for each element's commonest isotope. Whether a mode shows in infrared absorption or Raman scattering isn't calculated. A light atom's force constants and own wavenumbers are with every other atom held, along its three principal axes, and aren't lines of a spectrum. Its quartiles are those of the wavenumbers among which its kinetic energy along that axis is shared once all atoms move. Inside the host's bands these are rough, since they rest mostly on the perfect crystal's force constants, and are no sharp lines. A small v is a vacancy.", "notes": ["PBEsol has no values, as by our test it relaxed to another structure, or put the unpaired electrons elsewhere.", "RPBE has no values, as by our test it relaxed to another structure, or put the unpaired electrons elsewhere."], "structure_in_r²SCAN": {"shape": "One Cl lies on a 4-fold site of C, with 3 Si at 2.23 to 2.43 Å and 1 Ga at 2.35 Å. One Ga lies 0.38 Å from a 4-fold site of Si, with 3 C at 1.93 Å and 1 Cl at 2.35 Å. Those two atoms are 2.35 Å apart.", "point_group": "Cs", "atoms_Å": {"Cl#1": "0.000 0.000 0.000", "Si#2": "-1.833 -1.076 0.661", "Si#3": "1.837 -1.073 0.660", "Ga#4": "0.005 -0.011 -2.354", "Si#5": "0.006 2.319 0.742"}, "largest_force_left_eV/Å": 0.009}, "electrons_in_r²SCAN": {"net_spin_μB": 1, "moments_in_the_atoms'_spheres_μB": {"Si#5": 0.13}, "least_gap_within_one_spin_at_the_k_point_eV": 1.26, "energies_of_other_net_spins_above_it_unrelaxed_eV": {"3 μB": 3.0}}, "top_of_the_host's_phonon_bands_in_r²SCAN": "956 cm⁻¹, from the force constants of a perfect cell of 160 sites. Those lack the long-range field of the longest longitudinal optical waves, which may lie higher, or in a gap. Without that field a gap among the optical bands can also close, and a mode in it then isn't listed.", "local_modes": "In r²SCAN none was found about Cl#1, whose motion is shared among the host's own modes, or only weakly localised.", "light_atoms_in_r²SCAN": [{"atom": "Cl#1", "neighbours_Å": {"Si#2": 2.225, "Si#3": 2.228, "Ga#4": 2.354, "Si#5": 2.435}, "principal_axes": [{"axis": "-0.07 0.36 -0.93", "force_constant_eV/Å²": 12.4, "own_wavenumber_cm⁻¹": 310, "quartiles_cm⁻¹": [250, 310, 340]}, {"axis": "-1.00 -0.04 0.06", "force_constant_eV/Å²": 11.7, "own_wavenumber_cm⁻¹": 302, "quartiles_cm⁻¹": [250, 280, 340]}, {"axis": "0.02 -0.93 -0.36", "force_constant_eV/Å²": 9.11, "own_wavenumber_cm⁻¹": 266, "quartiles_cm⁻¹": [240, 250, 300]}]}], "own_wavenumber_of_Cl#1_along_its_stiffest_axis": {"by_method_cm⁻¹": {"r²SCAN": 310, "HSE06": 308}, "methods'_range_as_%_of_their_mean": 0.7}, "bonds_by_method_Å": {"mean from Cl#1 to Si#2 and Si#3": {"r²SCAN": 2.226, "HSE06": 2.23}}, "host_crystal": {"primitive_cell_Å": ["3.0779 0.0000 0.0000", "-1.5390 2.6655 0.0000", "0.0000 0.0000 10.0772"], "supercell_matrices": {"96 sites": [[4, 2, 0], [-2, 2, 0], [1, 2, 1]]}}, "run_times": ["r²SCAN relaxation, force constants and local modes, in VASP, in the small cell (96 atoms): 1,585 s on 16 vCPUs (AMD EPYC).", "HSE06 relaxation and displacements, in VASP, in the small cell (96 atoms): 1,644 s on 32 vCPUs (Intel Xeon).", "PBEsol relaxation and displacements, in VASP, in the small cell (96 atoms): 478 s on 16 vCPUs (Intel Xeon).", "RPBE relaxation and displacements, in VASP, in the small cell (96 atoms): 435 s on 16 vCPUs (AMD EPYC).", "r²SCAN single point at another spin, in VASP, in the small cell (96 atoms): 157 s on 16 vCPUs (AMD EPYC)."]}